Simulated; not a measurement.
{"title": "Ordered monolayers of R–COOH (R = ethyl) on bare Au(111)", "method": "Plane-wave PAW DFT in VASP 6.6.1, at 0 K with no vibrations. rev-vdW-DF2 relaxed the structures, and r²SCAN+rVV10, optB88-vdW and BEEF-vdW are single points on those. The three vdW-DFs use VASP's recommended PAW datasets at 500 eV, and r²SCAN+rVV10 harder ones at 600 eV. The single points have real-space projectors, a dipole correction and on a metal a finer mesh of k-points than the relaxations. Smearing is Gaussian, of 0.15 eV on a metal and otherwise 0.03, and energies are extrapolated to none. At each density, rigid molecules with extended chains were packed from random starts, the learned potential PET-MAD-S with D3 relaxed and varied the best of those, and DFT relaxed the lowest few. The free molecule is the lowest of up to four conformers, with its chain extended.", "known_errors": "This kind of calculation missed our marks against measured monolayers, each of which was compared at its measured density, or else at the one with the lowest energy per molecule. For 33 layers the change of work function was off by 0.5 to 0.6 eV (69 to 87%, by the functional), mostly too negative, which is about as poor as guessing one value. Only 8 of those were measured from a clean face, and there rev-vdW-DF2 was off by 0.4 eV (56%). The tilts of 22 were off by 23° (109%), mostly too large. The thicknesses of 13 were off by 18%, and the densities of 18 by 19%, both mostly too small. The energies are unchecked. A second, harder search of 55 random layers found a packing over 0.1 eV lower for 3 of them, by up to 0.3 eV (16%). It moved their changes of work function, which depend strongly on the packing, by about 0.14 eV (12%) on average, and by up to 1.6 eV. Finer k-points moved 16 layers' energies by at most 0.02 eV (0.3% on average). The layer is a perfect crystal with at most three molecules in its cell, on a flat face. So small a cell can space the heads unevenly, which overstates a layer's crowding. A real layer has disordered chains, domains and pinholes, and may rebuild the face, as thiolates do on Cu, Ag and Au by binding adatoms. The search started from the stated form of the head, with acidic protons free to move, so another form may be lower. No barrier to forming the layer, or to its falling apart, was calculated. The energies leave out the entropy that a gas loses on binding, and any solvent, so they don't by themselves say which density forms. ", "face": {"name": "bare Au(111)", "made": "The slab was cut from the bulk crystal, with 4 atomic layers. The lowest 2 are held at the bulk's places. It keeps the lattice constants of r²SCAN+rVV10, and was relaxed again in each layer's own cell.", "caveat": "The slab lacks the real face's herringbone reconstruction."}, "molecule": {"formula": "C₃H₆O₂", "smiles": "OC(=O)CC", "R": "ethyl"}, "equation": "R–COOH → RCOO* + ½ H₂", "notation": "* marks what is on the face, and a negative energy is downhill from the clean face and the gas. A tilt is from the face's normal, and the thickness runs from the clean face's highest atom to each molecule's highest, both other than H, and is averaged over the cell's molecules. The change of work function is that of the vacuum level over the face, against that under the slab.", "layers": [{"molecules_per_nm²": 5.49, "area_per_molecule_Å²": 18.2, "molecules_in_the_cell": 2, "k_points": "6×9", "energy_of_the_equation_per_molecule_eV": {"rev-vdW-DF2": 0.08, "r²SCAN+rVV10": -0.02, "optB88-vdW": -0.06, "BEEF-vdW": 0.48}, "energy_per_area_in_rev-vdW-DF2_eV_per_nm²": 0.5, "change_of_work_function_eV": {"rev-vdW-DF2": -0.9, "r²SCAN+rVV10": -0.73, "optB88-vdW": -0.82, "BEEF-vdW": -0.63}, "work_function_of_the_clean_slab_eV": {"rev-vdW-DF2": 5.48, "r²SCAN+rVV10": 5.28, "optB88-vdW": 5.49, "BEEF-vdW": 5.37}, "thickness_Å": 4.5, "each_molecule's_bonds_to_the_face_Å": ["O–Au 2.19, O–Au 2.23", "O–Au 2.24, O–Au 2.24"], "packings_relaxed_with_the_potential": 80, "DFT's_other_packings_above_it_eV_per_molecule": [0.03, 0.05]}, {"molecules_per_nm²": 4.58, "area_per_molecule_Å²": 21.8, "molecules_in_the_cell": 1, "k_points": "9×9", "energy_of_the_equation_per_molecule_eV": {"rev-vdW-DF2": 0.07, "r²SCAN+rVV10": 0.0, "optB88-vdW": -0.08, "BEEF-vdW": 0.36}, "energy_per_area_in_rev-vdW-DF2_eV_per_nm²": 0.3, "change_of_work_function_eV": {"rev-vdW-DF2": -0.9, "r²SCAN+rVV10": -0.76, "optB88-vdW": -0.83, "BEEF-vdW": -0.63}, "work_function_of_the_clean_slab_eV": {"rev-vdW-DF2": 5.44, "r²SCAN+rVV10": 5.25, "optB88-vdW": 5.46, "BEEF-vdW": 5.34}, "thickness_Å": 4.2, "each_molecule's_bonds_to_the_face_Å": ["O–Au 2.23, O–Au 2.24"], "packings_relaxed_with_the_potential": 53, "DFT's_other_packings_above_it_eV_per_molecule": [0.07, 0.07]}, {"molecules_per_nm²": 3.92, "area_per_molecule_Å²": 25.5, "molecules_in_the_cell": 2, "k_points": "4×9", "energy_of_the_equation_per_molecule_eV": {"rev-vdW-DF2": 0.13, "r²SCAN+rVV10": 0.05, "optB88-vdW": 0.01, "BEEF-vdW": 0.45}, "energy_per_area_in_rev-vdW-DF2_eV_per_nm²": 0.5, "change_of_work_function_eV": {"rev-vdW-DF2": -0.88, "r²SCAN+rVV10": -0.76, "optB88-vdW": -0.82, "BEEF-vdW": -0.63}, "work_function_of_the_clean_slab_eV": {"rev-vdW-DF2": 5.49, "r²SCAN+rVV10": 5.3, "optB88-vdW": 5.5, "BEEF-vdW": 5.39}, "thickness_Å": 4.7, "each_molecule's_bonds_to_the_face_Å": ["O–Au 2.23, O–Au 2.23", "O–Au 2.23, O–Au 2.23"], "packings_relaxed_with_the_potential": 80, "DFT's_other_packings_above_it_eV_per_molecule": [0.01, 0.03]}], "between_the_densities": {"molecules_per_nm²_with_the_lowest_energy_per_molecule": {"rev-vdW-DF2": 4.58, "r²SCAN+rVV10": 5.49, "optB88-vdW": 4.58, "BEEF-vdW": 4.58}, "one_density_is_within_0.05_eV_of_the_lowest_in_every_method": true, "energy_of_each_added_molecule_eV": {"from 3.92 to 4.58 per nm²": {"rev-vdW-DF2": -0.3, "r²SCAN+rVV10": -0.3, "optB88-vdW": -0.6, "BEEF-vdW": -0.2}, "from 4.58 to 5.49 per nm²": {"rev-vdW-DF2": 0.1, "r²SCAN+rVV10": -0.1, "optB88-vdW": 0.0, "BEEF-vdW": 1.1}}, "note": "An added molecule's energy is a small difference between two layers, which magnifies their errors several times."}, "structure_of_one_layer": {"molecules_per_nm²": 4.58, "cell_Å": [[-0.0, 5.022, 0.0], [-4.349, -2.511, 0.0], [0.0, 0.0, 30.0]], "atoms_Å": ["Au -2.90 1.67 1.00 held", "Au -1.45 0.84 3.37 held", "Au 0.01 0.00 5.74", "Au -2.94 1.65 8.15", "Au -1.45 -0.84 1.00 held", "Au 0.00 3.35 3.37 held", "Au -2.92 0.02 5.77", "Au -1.46 -0.85 8.07", "Au 0.00 1.67 1.00 held", "Au -2.90 -1.67 3.37 held", "Au -1.45 2.48 5.77", "Au -0.03 1.64 8.15", "O -2.94 -3.03 10.36", "C -3.40 -1.97 10.90", "O -4.08 -1.04 10.36", "C -3.00 -1.75 12.35", "C -1.67 -0.98 12.37", "H -2.90 -2.73 12.85", "H -3.79 -1.17 12.85", "H -1.35 -0.80 13.40", "H -0.89 -1.56 11.86", "H -1.78 -0.01 11.86"]}, "run_times": ["rev-vdW-DF2 relaxation of a molecule in VASP, with the learned potential PET-MAD-S choosing the steps, 2 runs (11 atoms): 170 to 171 s each on 32 vCPUs (AMD EPYC, Intel Xeon).", "single points of a molecule in VASP, in rev-vdW-DF2, optB88-vdW, BEEF-vdW (11 atoms): 216 s on 32 vCPUs (AMD EPYC).", "single points of a molecule in VASP, in r²SCAN+rVV10 (11 atoms): 245 s on 32 vCPUs (AMD EPYC).", "rev-vdW-DF2 relaxation of a molecule in VASP, with the learned potential PET-MAD-S choosing the steps (2 atoms): 160 s on 8 vCPUs (AMD EPYC).", "single points of a molecule in VASP, in rev-vdW-DF2, optB88-vdW, BEEF-vdW (2 atoms): 206 s on 8 vCPUs (AMD EPYC).", "single points of a molecule in VASP, in r²SCAN+rVV10 (2 atoms): 183 s on 8 vCPUs (AMD EPYC).", "search over packings with the learned potential PET-MAD-S and D3, 2 runs (40 to 48 atoms): 211 to 319 s each on 32 vCPUs (AMD EPYC, Intel Xeon).", "rev-vdW-DF2 relaxation in VASP, with the learned potential PET-MAD-S choosing the steps, 16 runs (12 to 48 atoms): 320 to 1,753 s each on 16 vCPUs (AMD EPYC, Intel Xeon).", "single points in VASP, in rev-vdW-DF2, optB88-vdW, BEEF-vdW, 8 runs (12 to 48 atoms): 765 to 3,706 s each on 16 vCPUs (AMD EPYC).", "single points in VASP, in r²SCAN+rVV10, 6 runs (12 to 48 atoms): 947 to 7,170 s each on 32 vCPUs (AMD EPYC, Intel Xeon).", "single points in VASP, in rev-vdW-DF2, with spin, 3 runs (22 to 48 atoms): 347 to 425 s each on 16 vCPUs (AMD EPYC).", "search over packings with the learned potential PET-MAD-S and D3 (22 atoms): 108 s on 16 vCPUs (AMD EPYC)."]}